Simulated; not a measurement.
{"reaction": "NbCl5 + Si2H6 → NbHCl4 + SiH3SiH2Cl", "what": "Exchange of ligands in the gas: Cl on Nb changes places with H on the Si of Si2H6.", "about": "One reaction of two uncharged molecules in the gas. The first is a precursor for atomic layer or chemical vapour deposition, a fragment of one or the product of its earlier exchanges, and the other a co-reactant, etchant, by-product or radical that it may meet. Such reactions run where doses overlap, and are only analogues of those on a surface. The reaction was listed by rule, so the same pair may react faster in another way, and its molecules may never have been made. Each is taken as a monomer, though some, such as BH3 and many of Al's, dimerise. Formulas show which atoms are joined, and no multiple bonds.", "method": {"program": "PySCF 2.15.1, in Gaussian basis sets with density fitting. Elements beyond Kr have scalar-relativistic core potentials, and lighter ones no relativity.", "search": "The learned potential OrbMol-v2 searched each molecule's shapes, conformers and spins. It sought the path from random guesses with the bonds half made, and by drawing the free molecules together, and followed each saddle down on both sides. Isomers of one complex are taken to interconvert freely.", "structures": "The lowest few forms of each molecule and the lowest path's saddles were relaxed in ωB97X-D3(BJ), in def2-TZVP with def2-SVP on C and H. So were that path's intermediates, and the reactants' complex and the deepest one where the potential binds them by over 34 kJ/mol, in one whole spin. That functional also gave the harmonic vibrations (by finite differences), the dipoles, the Mayer bond orders and the Hirshfeld charges, whose free atoms are spherical, spin-restricted Hartree–Fock ones.", "energies": "Single points on those structures in def2-TZVPD, with no counterpoise correction. ωB97M-V is the main method, and each molecule has the spin that is lowest in it. Open shells are unrestricted, and so is a singlet saddle, pair's complex or molecule with a partly filled d shell, where ωB97X-D3(BJ) finds that lower. Those states were tested for stability only in that functional, from which the others start. The d⁰ molecules of Cr, Ru and Os were tested too, unless a doubt says otherwise, but are taken as open shells only where all four functionals prefer that by 8 kJ/mol or more, since exact exchange favours it. Other singlet molecules are restricted and untested. r²SCAN has no exact exchange, and usually puts barriers too low. Spin–orbit coupling is left out, but for the levels of free O, OH and halogen atoms, which are from separate first-order PBE0 runs in our DFT code.", "CCSD(T)": "On restricted Hartree–Fock orbitals with a frozen core, in def2-TZVPP, plus MP2's change on going to def2-QZVPP. It isn't extrapolated to a complete basis. Transition metals' outer s and p shells, and the d shells of Ga to Br and In to I, are correlated in these valence bases with no counterpoise correction, which overbinds their saddles and complexes (by up to 26 kJ/mol, or 39%, in a few tests in MP2).", "thermal_terms": "Ideal gases at 1 bar, of rigid rotors with unscaled harmonic vibrations, each in one conformer. The entropy of modes under about 100 cm⁻¹ is damped by Grimme's formula. All the methods share these terms.", "rates": "Transition-state theory from the free reactants over each saddle, with Eckart's tunnelling. That is in series with their meeting, as hard spheres 5 Å across, and with the products' parting, by detailed balance with such a meeting (or for a single product, with its falling apart at kT/h). They're forward rates, in the limit of high pressure, with any complex in a steady state. An error of 10 kJ/mol changes one eightfold at 300 °C. The shared entropies' error can be tenfold too, and isn't in the spread."}, "known_errors": ["Against measurements on small molecules, ωB97M-V missed three of our five marks. Its reaction enthalpies are off by 7 kJ/mol on average (8%) in 27 cases with no transition metal, which passed, and by 20 (24%) in 14 with one, which missed. Its 16 rates of abstraction are off threefold on average, which passed. Its 12 other rates are off twentyfold, and their changes between like cases by 106%, which missed. The worst are its only two of transition metals: Ti(NMe2)4 with NH3 is ten million times too slow, for no known reason, and Fe(CO)4 with H2, which changes spin, 20,000 times too fast. Its 20 activation energies are off by 7 kJ/mol (42%), which missed. In that order CCSD(T), which lacks that Ti case, is off by 6%, 16%, elevenfold, eightfold and 21%. Four more cases have no calculated rate. Nearly all the rates are of silanes and germanes, and none is of Mo, W, Ru, Rh or Ir, nor of an exchange between centres, a silylation, an addition to an oxo or a transfer of O.", "In 47 random cases with a rate, most of them small, a separate search from other random starts gave one over ten times higher in 1 (2%), by 300,000 times, and over ten times lower in 2.", "DFT refines only the potential's lowest saddle for a stage, unless that fails. "], "molecules": {"NbCl5": {"spin": "singlet", "reacting_bonds": ["Nb–Cl 2.30 Å, order 1.13"], "charges_e": ["Nb +0.74"], "dipole_D": 0.02, "symmetry_number": 6}, "Si2H6": {"spin": "singlet", "reacting_bonds": ["Si–H 1.49 Å, order 0.95"], "charges_e": ["Si +0.20"], "dipole_D": 0.0, "symmetry_number": 6}, "NbHCl4": {"spin": "singlet", "reacting_bonds": ["Nb–H 1.70 Å, order 0.95"], "charges_e": ["Nb +0.70"], "dipole_D": 0.23, "symmetry_number": 2}, "SiH3SiH2Cl": {"spin": "singlet", "reacting_bonds": ["Si–Cl 2.06 Å, order 1.11"], "charges_e": ["Si +0.25"], "dipole_D": 1.44, "symmetry_number": 1}}, "reaction_enthalpy_at_298_K_kJ_mol": {"ωB97M-V": 7.8, "PW6B95-D3(BJ)": 19.9, "PBE0-D3(BJ)": 17.4, "r²SCAN-D4": 28.1, "CCSD(T)": 17.5, "range": "20.3 kJ/mol, 112% of their mean size", "signs": "agree"}, "of_which_zero_point_kJ_mol": 2.4, "reaction_entropy_at_298_K_J_mol_K": 29.7, "ωB97M-V_reaction_free_energy_at_1_bar_kJ_mol": {"100 °C": -3.3, "200 °C": -6.3, "300 °C": -9.2, "400 °C": -12.2}, "paths": [{"whole_spin": "singlet", "tries": 192, "path": "The lowest found. A lower one may exist.", "stages": [{"saddle_between": "the reactants' complex and the products' complex, by descents in DFT", "imaginary_mode_cm-1": "153i", "enthalpy_over_the_free_reactants_at_298_K_kJ_mol": {"ωB97M-V": 65.2, "PW6B95-D3(BJ)": 60.2, "PBE0-D3(BJ)": 59.9, "r²SCAN-D4": 70.9, "CCSD(T)": 69.9, "range": "11.0 kJ/mol, 17% of their mean size", "signs": "agree"}, "of_which_zero_point_kJ_mol": 5.8, "entropy_at_298_K_J_mol_K": -159.5, "parting": ["Nb–Cl 2.58 Å, order 0.55", "Si–H 1.75 Å, order 0.31"], "forming": ["Nb–H 1.78 Å, order 0.59", "Si–Cl 2.32 Å, order 0.63"], "other_bonds_between_the_two": ["Nb–Si 3.19 Å, order 0.22"], "charge_on_the_first_reactants_atoms_e": 0.03, "structure_Å": "Nb 0.00 0.00 0.00; Cl -0.72 -1.48 1.63; Cl 2.05 -0.93 -0.03; Cl -2.43 0.86 0.00; Cl 0.17 0.75 -2.15; Cl 0.27 1.91 1.19; Si -2.82 -1.33 -0.68; H -2.25 -2.71 -0.68; H -1.11 -1.04 -0.93; H -3.19 -0.98 -2.07; Si -4.59 -1.43 0.84; H -4.04 -1.38 2.22; H -5.51 -0.28 0.63; H -5.33 -2.71 0.65"}]}], "rates": {"°C": [100, 200, 300, 400], "log10_rate_constant_cm3_per_molecule_and_s": {"ωB97M-V": [-23.9, -21.9, -20.5, -19.6], "PW6B95-D3(BJ)": [-23.2, -21.3, -20.1, -19.2], "PBE0-D3(BJ)": [-23.2, -21.3, -20.1, -19.2], "r²SCAN-D4": [-24.7, -22.5, -21.1, -20.0], "CCSD(T)": [-24.6, -22.4, -21.0, -19.9], "range": [1.5, 1.2, 1.0, 0.8]}, "ωB97M-V_log10_chance_per_collision": [-14.4, -12.4, -11.1, -10.2], "ωB97M-V_limited_at_300_°C_by": "a saddle", "ωB97M-V_tunnelling_factor_at_the_highest_saddle": [1.0, 1.0, 1.0, 1.0]}, "run_times": ["search over shapes, conformers and spins, with the learned potential OrbMol-v2, 4 runs (6 to 8 atoms): 12 to 20 s each on 4 vCPUs (AMD EPYC, Intel Xeon).", "ωB97X-D3(BJ) relaxations and vibrations, and single points in four functionals, in PySCF, 2 runs (6 atoms): 277 to 462 s each on 8 vCPUs (AMD EPYC).", "ωB97X-D3(BJ) relaxations and vibrations, and single points in four functionals, in PySCF, 2 runs (8 atoms): 60 to 114 s each on 4 vCPUs (AMD EPYC, Intel Xeon).", "search for a reaction's path, with the learned potential OrbMol-v2, 2 runs (14 atoms): 400 to 627 s each on 16 vCPUs (AMD EPYC).", "ωB97X-D3(BJ) saddle search and vibrations, and single points in four functionals, in PySCF (14 atoms): 3,223 s on 16 vCPUs (AMD EPYC).", "CCSD(T) in a triple-zeta basis, and MP2 in that and a quadruple-zeta one, in PySCF (14 atoms): 3,398 s on 32 vCPUs (AMD EPYC).", "CCSD(T) in a triple-zeta basis, and MP2 in that and a quadruple-zeta one, in PySCF (6 atoms): 583 s on 16 vCPUs (AMD EPYC).", "CCSD(T) in a triple-zeta basis, and MP2 in that and a quadruple-zeta one, in PySCF, 2 runs (8 atoms): 59 to 179 s each on 4 vCPUs (AMD EPYC).", "CCSD(T) in a triple-zeta basis, and MP2 in that and a quadruple-zeta one, in PySCF (6 atoms): 419 s on 8 vCPUs (Intel Xeon)."]}